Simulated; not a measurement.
{"series": "Local modes of F_i–O_i in silicon, by charge", "what_changes": "the charge", "about": "These values are gathered from the members' own records, and the series may have further members that aren't given here. A pair of members is compared in the methods that have both. The methods disagree on it if two put it in opposite orders, each by more than any stated margin, and it's otherwise too close to tell if one is within that margin. Signs are counted likewise. A percentage is null where the mean size is within the margin. Agreement between methods doesn't show that they're right.", "quantities": [{"quantity": "the harmonic wavenumber of the highest local vibrational mode of the defect's light atoms and their neighbours, in cm⁻¹", "methods_and_checks": ["Plane-wave PAW DFT in VASP, by finite displacements, in cells of 64 to 224 sites. Each method relaxes the defect itself, on one fixed lattice. A mode counts as local only outside the host's phonon bands, so a defect with none may still vibrate faster than one whose mode lies in a gap between them. Another method's value is for the mode that is highest in r²SCAN, though it may not be that method's own highest. It's r²SCAN's value times their ratio, which may be from a smaller cell or fewer k-points. A small v is a vacancy. For modes of heavier atoms, r²SCAN passed a check against 45 measured lines in semiconductors, with none in an oxide. It found no mode for one. Its harmonic values of the rest were 2.0% off on average and 9% at worst, and its changes between defects in one host were 8% off, with the right sign in 269 of the 270 that were over 3%. HSE06 was about 2% off, and PBEsol and RPBE 3 to 4% too low."], "members": [{"member": "-1", "note": "In r²SCAN it lies 91% above the host's phonon bands. The light atom with the largest share is O (77%), which is nearest to Si at 1.65 Å and Si at 1.65 Å.", "r²SCAN": 989.0, "HSE06": 1000.0, "PBEsol": 945.0, "RPBE": 942.0}, {"member": "+1", "note": "In r²SCAN it lies 103% above the host's phonon bands. The light atom with the largest share is O (78%), which is nearest to Si at 1.61 Å and Si at 1.66 Å.", "r²SCAN": 1055.0, "HSE06": 1073.0, "PBEsol": 991.0, "RPBE": 992.0}], "agreement": {"margin": 10.0, "all methods": {"on_each_member's_sign": {"agree": 2, "disagree": 0}, "on_each_pair's_order": {"agree": 1, "disagree": 0}}, "HSE06 against r²SCAN": {"on_each_member's_sign": {"agree": 2, "disagree": 0}, "on_each_pair's_order": {"agree": 1, "disagree": 0}, "mean_difference": 14.5, "mean_absolute_difference_as_percent_of_the_mean_size": 1.4, "mean_absolute_difference_in_changes_between_members_as_percent_of_their_mean_size": 10.6}, "PBEsol against r²SCAN": {"on_each_member's_sign": {"agree": 2, "disagree": 0}, "on_each_pair's_order": {"agree": 1, "disagree": 0}, "mean_difference": -54.0, "mean_absolute_difference_as_percent_of_the_mean_size": 5.3, "mean_absolute_difference_in_changes_between_members_as_percent_of_their_mean_size": 30.3}, "RPBE against r²SCAN": {"on_each_member's_sign": {"agree": 2, "disagree": 0}, "on_each_pair's_order": {"agree": 1, "disagree": 0}, "mean_difference": -55.0, "mean_absolute_difference_as_percent_of_the_mean_size": 5.4, "mean_absolute_difference_in_changes_between_members_as_percent_of_their_mean_size": 24.2}}}]}